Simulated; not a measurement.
{"capacitor": "A film of wurtzite GaN (0001), 8 cation planes thick, at the polar bulk's lattice, between Rh(111) electrodes", "model": "It's a periodic stack at 0 K, which starts as one domain with abrupt, coherent interfaces, though the search may move their outermost anions. One slab of the electrode joins the film's top to the next image's bottom, which shorts the capacitor. The cell's area is 26.3 Å², each plane has 3 of the film's cations, and the electrodes are strained onto it. Unless a change is named, the film starts stoichiometric, in whole bilayers. Polarisation is counted from the flat, layered form's, so it points to the metal-polar face.", "method": "Plane-wave PAW DFT in VASP 6.6.1 at 520 eV, with 6 irreducible k-points, Gaussian smearing of 0.15 eV and no spin. For each face the learned potential PET-MAD proposed structures, from a basin-hopping search of the registry and the outermost atoms' places, at one orientation of the electrode. Where it found several low ones, they were ranked by three DFT steps each, in a film of 6 cation planes whose middle was held as in the bulk. The whole stack's atoms and its third cell vector were then relaxed in r²SCAN+rVV10, with PET-MAD proposing the steps. Every other method is a single point on that structure. A barrier is the distance from the Fermi level to the film's band edge, extrapolated to its outermost cations along the straight line of the electrostatic potential at its middle's atoms, whose slope is the field. In a polar (001) fluorite that line is fitted with a tail from each face, which falls to 31% a plane, so its field is the one that the middle would have without the faces' distortions. r²SCAN+rVV10's edges are those of a crystal that repeats the film's middle, on a Γ-centred mesh and without spin–orbit coupling. Each other method's edges are those, moved by its difference from r²SCAN+rVV10 in the bulk. r²SCAN+rVV10, PBEsol, LDA and RPBE, whose gaps are too small, are each self-consistent in the whole stack. The values with HSE06's edges keep r²SCAN+rVV10's potential and Fermi level in the stack. Here HSE06 is also self-consistent in the whole stack, electrode included, on a coarser mesh of 2 irreducible k-points. Its difference from r²SCAN+rVV10 on that mesh is added to r²SCAN+rVV10's values on the usual one. A hybrid isn't reliable in metals, so neither HSE06 value is a reference for the other. As a second code, Quantum ESPRESSO 7.5 repeats PBEsol on the same structure and k-points, with PseudoDojo's norm-conserving pseudopotentials at 84 Ry.", "known_errors": "These ideal interfaces miss our marks against measured ones, which are rough, oxidised and full of defects. Our 52 barriers with HSE06's edges are a mean of 0.6 eV (28%) off, counting three that we couldn't calculate as wholly wrong, and their changes between electrodes 0.47 eV (94%), with 71% of signs right. In GaN the Fermi level always came out too near the valence band, by up to 1.2 eV. In our own tests, HSE06 in the whole stack differed from its edges alone by a mean of 0.15 eV, and by up to 0.7 (25%). An electrode twice as thick moved two stacks' barriers by up to 0.07 eV (3%), and Quantum ESPRESSO matched VASP's PBEsol barriers to a mean of 0.01 eV (under 1%). Faces of nearly the same energy can have very different barriers, and the search can miss a lower one. Between HfO₂, Hf₀.₅Zr₀.₅O₂ and ZrO₂ on one electrode, beyond the usual shift between those films, 30% of the barriers differed by over 0.25 eV (14% of their mean), and the worst by 2.5 eV, which can reverse the change on switching. So such a difference may come from the face that was found, and not from the film or electrode.", "numerical_checks": "The relaxation took 4 DFT points, and left a largest force of 0.026 eV/Å. A single point with spin ended with no moment over 0.05 µB. A finer k-mesh moves PBEsol's barriers by up to 0.004 eV (0.2% of its gap), and the voltage across the film from 0.171 to 0.171 V (by 0%).", "the_film's_bulk": {"lattice": "stress-free", "atoms_in_its_cell": 4, "that_cell's_r²SCAN+rVV10_edges_A": [3.181, 3.181, 5.181], "angles_deg": [90.0, 90.0, 120.0], "gaps_eV": {"r²SCAN+rVV10": 2.32, "PBEsol": 1.91, "LDA": 1.96, "RPBE": 2.01, "TASK": 3.0, "HSE06": 3.25}, "the_polar_phase's_r²SCAN+rVV10_polarisation_across_the_film_uC_per_cm2": 133.9, "its_PBEsol_optical_permittivity": 5.9}, "the_electrodes": {"crystal": "fcc Rh", "face": "Rh(111)", "r²SCAN+rVV10_bulk_a_b_c_A": [3.795, 3.795, 3.795], "principal_strains_to_fit_the_film_percent": [2.7, 2.7], "atomic_planes": 5, "atoms_in_its_first_plane": {"Rh": 4}}, "outcome_polarised_upwards": "It stays polar, with 100% of the bulk's polarisation across its middle.", "barriers_at_the_bottom_and_top_eV": {"HSE06's edges on r²SCAN+rVV10's line-up": {"for_electrons": [1.64, 1.81], "for_holes": [1.61, 1.44]}, "r²SCAN+rVV10": {"for_electrons": [1.27, 1.43], "for_holes": [1.05, 0.88]}, "PBEsol": {"for_electrons": [0.98, 1.15], "for_holes": [0.93, 0.76]}, "LDA": {"for_electrons": [1.04, 1.2], "for_holes": [0.93, 0.76]}, "RPBE": {"for_electrons": [1.04, 1.21], "for_holes": [0.97, 0.8]}, "HSE06 in the whole stack": {"for_electrons": [1.97, 2.03], "for_holes": [1.28, 1.22]}, "PBEsol in Quantum ESPRESSO": {"for_electrons": [0.98, 1.15], "for_holes": [0.94, 0.77]}}, "upward_field_in_the_film_MV_per_cm": {"r²SCAN+rVV10": 0.9, "PBEsol": 0.9, "LDA": 0.9, "RPBE": 0.9, "HSE06 in the whole stack": 0.3, "PBEsol in Quantum ESPRESSO": 0.9}, "barriers_on_the_coarser_mesh_eV": {"r²SCAN+rVV10": {"for_electrons": [1.26, 1.46], "for_holes": [1.05, 0.85]}, "HSE06": {"for_electrons": [1.96, 2.06], "for_holes": [1.29, 1.19]}}, "run_times": ["search for an interface's structure with the learned potential PET-MAD, 2 runs (44 atoms): 144 to 196 s each on 32 vCPUs (Intel Xeon).", "first relaxation of a capacitor with the learned potential PET-MAD, 5 runs (56 to 68 atoms): 11 to 18 s each on 8 vCPUs (AMD EPYC).", "PBEsol single points of a capacitor, and of a crystal that repeats its film's middle, in Quantum ESPRESSO (68 atoms): 1,084 s on 32 vCPUs (AMD EPYC)."]}